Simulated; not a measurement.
{"formula": "NiIr4In5", "space_group": "P4/mmm", "property": "orbital make-up of the electronic states", "method": {"name": "r²SCAN, with Löwdin's projections of the states", "program": "our DFT code", "known_error": "In our tests on 61 crystals, our DFT code and VASP agreed within 0.05 eV on a centre and 1 point on a share nine times in ten, but another choice of orbitals often changes a share by 10 to 60% of itself, and typically moves a centre by 0.1 eV, or by 0.3 for an early metal's d and 0.7 for a metal's p."}, "notes": ["Our DFT code projects the states on free atoms' orbitals, made orthogonal by Löwdin's method, and our own script averages over energy, so counts and shares are approximate.", "A shell's centre is the mean energy of the middle 80% of its filled states, over all its element's atoms, and its marks are the means around their 10% and 90% points. Its count includes its share of the bonds, so a formally empty shell has one too.", "Energies are from the Fermi level, and states are counted down to −12 eV, or −17 for In 5s and In 5p. A shell may have gaps between its marks, so its centre is a mean and needn't be a level. Weight in a distant band can pull a mark far out, and the centre too.", "Densities of states are of both spins, and are converged to about 5%, except beside narrow peaks and in dips. Those at the Fermi level are averaged over about 0.1 eV, so beside a steep edge they take in its tail.", "The rest of the states lies in shells that aren't named, such as most elements' outer s, or in no orbital, as between the atoms. Most metals' empty p shells aren't projected on, so their neighbours' counts and shares take in part of that weight.", "These states are calculated without spin–orbit coupling, which would split In 5p and Ir 5d."], "structure": {"cell": {"a": 3.078, "c": 17.364}, "sites": [["Ni", "1a", 0, 0, 0], ["Ir", "2g", 0, 0, 0.1934], ["Ir", "2g", 0, 0, 0.3979], ["In", "1d", 0.5, 0.5, 0.5], ["In", "2h", 0.5, 0.5, 0.0933], ["In", "2h", 0.5, 0.5, 0.2964]], "relaxed_in": "r²SCAN", "starting_structure": "a guess, made by putting other elements into a known structure and scaling its cell"}, "values": {"filled_shells": {"Ni 3d": {"electrons_per_atom": 9.0, "centre_eV": -1.81, "lower_mark_eV": -3.1, "upper_mark_eV": -0.9}, "Ir 5d": {"electrons_per_atom": 8.2, "centre_eV": -2.59, "lower_mark_eV": -4.9, "upper_mark_eV": -1.0}, "In 5s": {"electrons_per_atom": 1.0, "centre_eV": -7.13, "lower_mark_eV": -9.9, "upper_mark_eV": -4.0}, "In 5p": {"electrons_per_atom": 2.1, "centre_eV": -4.56, "lower_mark_eV": -8.5, "upper_mark_eV": -1.5}}, "states_at_the_fermi_level_per_eV_per_atom": 0.37, "mean_states_per_eV_per_atom_in_ranges_from_the_fermi_level": {"−1.5 to 0 eV": 0.83, "−0.3 to 0 eV": 0.31, "0 to 0.3 eV": 0.33, "0 to 1.5 eV": 0.37}, "shares_at_the_fermi_level_percent": {"Ir 5d": 51, "In 5p": 21, "Ni 3d": 13, "In 5s": 3, "the rest": 11}, "states_at_the_fermi_level_per_eV_per_atom_of_its_element": {"Ni 3d": 0.49, "Ir 5d": 0.47, "In 5s": 0.025, "In 5p": 0.16}}, "ground_state": {"method": "r²SCAN", "program": "our DFT code", "energy_above_hull_meV_per_atom": 77, "magnetic_order": "none"}, "notes_on_the_results": {"notes": ["Within 1.5 eV of the Fermi level the density of states, per eV and atom and averaged over about 0.1 eV, is highest (2.07) at −1.45 eV. It stays above half of that from −2.33 to −1.12 eV, which reaches beyond those 1.5 eV. Within 1.5 eV of the Fermi level it is lowest (0.28) at −0.25 eV."]}, "run_times": {"this_property": ["Our DFT code, r²SCAN single point with density of states (10 atoms, 432 k-points, 1,764-point k-mesh for the density of states): 22 s on 16 vCPUs (AMD EPYC)."]}}